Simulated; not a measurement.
{"formula": "ScTi3Rh12", "space_group": "P4/mmm", "property": "orbital make-up of the electronic states", "method": {"name": "r²SCAN, with Löwdin's projections of the states", "program": "our DFT code", "known_error": "In our tests on 61 crystals, our DFT code and VASP agreed within 0.05 eV on a centre and 1 point on a share nine times in ten, but another choice of orbitals often changes a share by 10 to 60% of itself, and typically moves a centre by 0.1 eV, or by 0.3 for an early metal's d and 0.7 for a metal's p."}, "notes": ["Our DFT code projects the states on free atoms' orbitals, made orthogonal by Löwdin's method, and our own script averages over energy, so counts and shares are approximate.", "A shell's centre is the mean energy of the middle 80% of its filled states, over all its element's atoms, and its marks are the means around their 10% and 90% points. Its count includes its share of the bonds, so a formally empty shell has one too.", "Energies are from the Fermi level, and states are counted down to −12 eV, or −17 for Sc 3d and Ti 3d. A shell may have gaps between its marks, so its centre is a mean and needn't be a level. Weight in a distant band can pull a mark far out, and the centre too.", "Densities of states are of both spins, and are converged to about 5%, except beside narrow peaks and in dips. Those at the Fermi level are averaged over about 0.1 eV, so beside a steep edge they take in its tail.", "The rest of the states lies in shells that aren't named, such as most elements' outer s, or in no orbital, as between the atoms. Most metals' empty p shells aren't projected on, so their neighbours' counts and shares take in part of that weight.", "The d shell of Sc is wide enough to take in part of the neighbours' states, so its weight in the filled states and at the Fermi level can be too high."], "values": {"filled_shells": {"Sc 3d": {"electrons_per_atom": 1.8, "centre_eV": -2.49, "lower_mark_eV": -4.6, "upper_mark_eV": -0.5}, "Ti 3d": {"electrons_per_atom": 2.7, "centre_eV": -2.44, "lower_mark_eV": -4.8, "upper_mark_eV": -0.4}, "Rh 4d": {"electrons_per_atom": 8.2, "centre_eV": -2.77, "lower_mark_eV": -4.8, "upper_mark_eV": -0.8}}, "states_at_the_fermi_level_per_eV_per_atom": 0.95, "mean_states_per_eV_per_atom_in_ranges_from_the_fermi_level": {"−1.5 to 0 eV": 1.26, "−0.3 to 0 eV": 1.02, "0 to 0.3 eV": 0.74, "0 to 1.5 eV": 0.54}, "shares_at_the_fermi_level_percent": {"Rh 4d": 59, "Ti 3d": 18, "Sc 3d": 4, "the rest": 19}, "states_at_the_fermi_level_per_eV_per_atom_of_its_element": {"Sc 3d": 0.62, "Ti 3d": 0.92, "Rh 4d": 0.74}}, "structure": {"cell": {"a": 3.838, "c": 15.376}, "sites": [["Sc", "1a", 0, 0, 0], ["Ti", "1b", 0, 0, 0.5], ["Ti", "2g", 0, 0, 0.2515], ["Rh", "1c", 0.5, 0.5, 0], ["Rh", "1d", 0.5, 0.5, 0.5], ["Rh", "2h", 0.5, 0.5, 0.253], ["Rh", "4i", 0, 0.5, 0.1311], ["Rh", "4i", 0, 0.5, 0.3764]], "relaxed_in": "r²SCAN", "starting_structure": "a guess, made by putting other elements into another crystal's structure, and relaxing or resizing it with learned potentials"}, "ground_state": {"method": "r²SCAN", "program": "our DFT code", "energy_above_hull_meV_per_atom": 3, "magnetic_order": "none"}, "notes_on_the_results": {"notes": ["Within 1.5 eV of the Fermi level the density of states, per eV and atom and averaged over about 0.1 eV, is highest (1.94) at −1.10 eV. Within 1.5 eV of the Fermi level it is lowest (0.18) at +1.40 eV."]}, "run_times": {"this_property": ["Our DFT code, r²SCAN single point with density of states (16 atoms, 243 k-points, 1,445-point k-mesh for the density of states): 30 s on 16 vCPUs (AMD EPYC)."]}}